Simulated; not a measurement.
{"material": "I4/mmm WSi₂(001) on Fddd Sc₂S₃(001)", "family": "metals on semiconductors and insulators", "design": {"substrate": "Sc2S3", "film": "WSi2", "fit": 1}, "method": "One abrupt interface between two stoichiometric slabs in vacuum, at 0 K, with the film strained to the substrate. Indices are on the axes of each space group's standard setting. Each crystal was relaxed beforehand in r²SCAN+rVV10 in VASP. The learned potential PET-MAD ranked its faces and endings, and with D3 chose the arrangement, and but for magnetic metals and some other magnets set the film's thinning and inner displacements and each slab's far face, which DFT holds as they are. r²SCAN+rVV10 in our DFT code (PAW, 480 eV, dipole correction) relaxed up to 6 Å on each side of the interface, and the same atoms of each slab alone, for up to three pairs of endings. The values are those of the pair with the highest work of separation less the cost of its two cuts, which is the potential's less what the bare slabs gain in DFT. Band edges are those of the unstrained bulk crystals in HSE06, plus any spin–orbit shift from r²SCAN in VASP, lined up by the atoms' potentials in each slab's middle, and followed to the interface along any field there.", "check_against_measurements": {"summary": "The barriers were compared with published measurements on 249 pairs, whatever face was measured and with a pair's two barriers related by its measured gap, and were 0.45 eV off for electrons and 0.53 for holes (root mean square), with the largest misses on wide gaps. Their differences between two substrates under one metal beat predicting none, though for electrons only narrowly without the gaps of over 5 eV, but those between two metals on one substrate didn't: they were 0.44 eV off against 0.38, though 70% of those measured at 0.2 eV or more had the right sign. The works were compared with those of 62 pairs, mostly from liquid drops on ceramics or glass and then raised by 28% (the median by which the solid metals' calculated surface energies exceed their liquids' measured surface tensions), and were 0.76 J/m² too high on average, most of all on nitrides, SiC and diamond, and their differences were worse than predicting none (1.04 against 0.54 J/m²). The dipole is unchecked. Where two metals' barriers were calculated to differ by 0.65 eV or more, the measured difference was typically a third of that, so a ranking of metals is the calculation's, and may not hold in real contacts. The 25 electron barriers that were calculated at 0.6 eV or less, with 1.5 eV or more for holes, were 0.5 eV too low on average. About a fifth of the library was added after this comparison: most of its magnets, ordered alloys and semimetals, every crystal of over 24 atoms, and those with Pr, Nd or a noble gas. Eleven electron barriers with those metals, seven of them Cr's, were then 0.77 eV off, or 0.43 without Cr on BN, which was 2.2 eV too low. Three more were stopped unfinished.", "properties": {"electron barrier": {"bar": "missed, with an error in a change of substrate of 0.63 eV, against a bar of 0.40 and 1.31 for predicting no change", "least_change_taken_as_resolved": "0.65 eV"}, "hole barrier": {"bar": "missed, with an error in a change of substrate of 0.80 eV, against a bar of 0.40 and 1.71 for predicting no change", "least_change_taken_as_resolved": "0.8 eV"}}, "failed": {"a barrier's change between two metals on one substrate": "an error of 0.44 eV, against a bar of 0.40 and 0.38 for predicting no change", "work of separation": "an error in a change of 1.04 J/m², against a bar of 0.45 and 0.54 for predicting no change"}}, "known_limit": "Against measurements of liquid metals on crystals with a gap, this method's works of separation did worse than predicting no change. They are those of ideal, clean faces, and can be many times the measured ones, above all on diamond, SiC and nitrides. Our DFT code often warns that a k-mesh, which is shifted off Γ, lacks the crystal's symmetry. For 107 bulk crystals with that warning, the HSE06 gaps were within 0.1 eV of VASP's. Its effect on the slabs is untested.", "warnings": ["Nothing tests how far the two crystals would react in time, or whether this interface could be grown. Other faces, endings or oxygen contents can give very different values."], "caution": "Some of these results are doubtful; see the notes after them.", "substrate": {"formula": "Sc2S3", "space_group": "Fddd", "lattice_lengths_A": [7.385, 10.382, 22.053], "face": "(001)", "cells_in_the_ending": 1, "outer_planes_before_relaxing": "ScS₂, Sc₂S₂ at 1.8 Å", "on_the_relaxed_bare_face": "each element's outermost atom lies at a depth of 0.0 Å for S and 0.3 Å for Sc", "hse06_gap_eV": 1.93, "r2scan_rvv10_gap_without_spin_orbit_coupling_eV": 1.31, "spin_orbit_coupling_included": false, "bare_ionisation_energy_eV": 6.01, "bare_electron_affinity_eV": 4.08}, "film": {"formula": "WSi2", "space_group": "I4/mmm", "lattice_lengths_A": [3.204, 3.204, 7.795], "face": "(001)", "cells_in_the_ending": 1, "outer_planes_before_relaxing": "Si, W at 1.3 Å, Si at 2.6 Å", "on_the_relaxed_bare_face": "each element's outermost atom lies at a depth of 0.0 Å for Si and 1.2 Å for W", "note": "The lattice lengths are the unstrained crystal's, and the bare levels the strained film's.", "bare_work_function_eV": 4.62}, "fit": "11 cells of WSi₂(001) on 3 of Sc₂S₃(001), with [210] along [100], in 115.0 Å² and 219 atoms; the film is strained by +4.2% and −2.2% in the plane and −0.3% along its normal", "values": {"electron_barrier_eV": 0.29, "hole_barrier_eV": 1.64, "work_of_separation_J_per_m2": 1.06, "shortest_distance_across_A": 2.26, "interface_dipole_eV": 0.25}, "standard_errors": {"electron_barrier_eV": 0.2, "hole_barrier_eV": 0.2, "interface_dipole_eV": 0.2}, "definitions": {"electron_barrier_eV": "The substrate's conduction edge less the Fermi level.", "hole_barrier_eV": "The Fermi level less the substrate's valence edge.", "work_of_separation_J_per_m2": "The energy to part the interface into two relaxed slabs, with the film still strained.", "shortest_distance_across_A": "The shortest distance between an atom of the substrate and one of the film.", "interface_dipole_eV": "How far joining raises the film's levels against the substrate's, from where a common vacuum level puts them.", "standard_errors": "Rough allowances for tied endings, a field in a slab, charge in r²SCAN's bands or a semimetal's gap on the k-mesh. They aren't statistical, and leave out the method's own error."}, "search": ["the learned potential PET-MAD, with D3's dispersion, relaxed 32 placings, and has a work of separation of 1.20 J/m² for this one", "Sc₂S₃ ends, before relaxing and in one cell of its face, in ScS₂, Sc₂S₂ at 1.8 Å", "WSi₂ ends, before relaxing and in one cell of its face, in Si, W at 1.3 Å, Si at 2.6 Å"], "other_endings": [], "bonding": "shortest distance across 2.26 Å (Si–S, the film's atom first); contacts within 1.17 times their covalent radii and 0.7 Å of both atoms' shortest: Si–S 5.2 per nm² at 2.26–2.38 Å, Si–Sc 4.3 per nm² at 2.59–2.76 Å", "structure": {"cell_A": [[-4.281, 6.018, 0.0], [-10.55, -12.036, 0.0], [0.0, 0.0, 46.08]], "symbols": "Sc S S Sc S S Sc S S Sc Sc S S Sc S S Sc S S Sc Sc S S Sc S S Sc S S Sc Sc S S Sc S S Sc S S Sc Sc S S Sc S S Sc S S Sc Sc S S Sc S S Sc S S Sc Sc S S Sc S S Sc S S Sc Sc S S Sc S S Sc S S Sc Sc S S Sc S S Sc S S Sc Sc S S Sc S S Sc S S Sc Sc S S Sc S S Sc S S Sc Sc S S Sc S S Sc S S Sc Si W Si Si W Si Si W Si Si W Si Si W Si Si W Si Si W Si Si W Si Si W Si Si W Si Si W Si Si W Si Si W Si Si W Si Si W Si Si W Si Si W Si Si W Si Si W Si Si W Si Si W Si Si W Si Si W Si Si W Si Si W Si Si W Si Si W Si Si W Si Si W Si Si W Si Si W Si Si W Si Si W Si", "substrate_atoms": 120, "positions_from_the_learned_potential_A": [[-4.23, -3.0, 7.03], [-2.26, -1.59, 6.77], [-6.2, -4.43, 6.77], [-5.33, 3.01, 8.51], [-7.46, 1.5, 8.64], [-5.29, -1.5, 8.64], [-3.19, 0.0, 8.55], [-6.33, -4.45, 10.37], [-2.13, -1.57, 10.37], [-4.23, -3.01, 10.49], [-5.33, 3.01, 12.25], [-5.3, -1.57, 12.31], [-7.44, 1.57, 12.31], [-6.37, 0.0, 14.04], [-2.08, -1.55, 14.1], [-6.38, -4.47, 14.1], [-4.23, -3.01, 14.15], [-7.38, 1.48, 15.88], [-5.36, -1.48, 15.88], [-5.33, 3.01, 15.94], [-6.37, 0.0, 17.76], [-6.41, -4.49, 17.82], [-2.05, -1.53, 17.82], [-5.27, -6.02, 19.56], [-5.33, -1.46, 19.61], [-7.41, 1.46, 19.61], [-7.42, -3.01, 19.66], [-2.12, -1.44, 21.4], [-6.34, -4.58, 21.4], [-6.37, 0.0, 21.45], [-5.27, -6.0, 23.28], [-7.42, 1.41, 23.4], [-5.31, -1.41, 23.4], [-4.23, -3.01, 25.06], [-6.37, -4.43, 25.07], [-2.09, -1.59, 25.07], [-6.36, 0.0, 25.25], [-5.28, -1.63, 26.93], [-7.46, 1.63, 26.93], [-2.92, -0.21, 27.01], [-12.69, -9.02, 7.03], [-10.72, -7.61, 6.77], [-4.11, 1.59, 6.77], [-9.51, -9.03, 8.51], [-1.09, 1.5, 8.64], [-13.75, -7.52, 8.64], [-11.65, -6.02, 8.55], [-4.24, 1.57, 10.37], [-10.59, -7.59, 10.37], [-2.14, 3.01, 10.49], [-9.51, -9.03, 12.25], [-3.21, 4.45, 12.31], [-11.62, -10.47, 12.31], [-0.0, 0.0, 14.04], [-10.54, -7.57, 14.1], [-4.29, 1.55, 14.1], [-2.14, 3.01, 14.15], [-11.56, -10.55, 15.88], [-3.27, 4.54, 15.88], [-9.51, -9.03, 15.94], [-0.0, 0.0, 17.76], [-4.32, 1.53, 17.82], [-10.51, -7.54, 17.82], [-3.19, 0.0, 19.56], [-3.24, 4.56, 19.61], [-1.04, 1.46, 19.61], [-5.33, 3.01, 19.66], [-10.58, -7.46, 21.4], [-4.26, 1.44, 21.4], [-0.0, 0.0, 21.45], [-3.19, -0.02, 23.28], [-1.03, 1.34, 23.35], [-13.69, -7.57, 23.31], [-12.56, -9.14, 25.06], [-4.08, 1.35, 25.29], [-10.53, -7.5, 24.99], [-4.25, 5.83, 25.1], [-13.51, -7.74, 26.92], [-11.37, -10.62, 26.91], [-11.65, -6.02, 26.57], [-10.6, -3.0, 7.03], [-8.63, -1.59, 6.77], [-12.57, -4.43, 6.77], [-7.42, -3.01, 8.51], [-9.55, -4.51, 8.64], [-7.38, -7.52, 8.64], [-5.28, -6.02, 8.55], [-12.7, -4.45, 10.37], [-8.5, -1.57, 10.37], [-10.6, -3.01, 10.49], [-7.42, -3.01, 12.25], [-7.39, -7.59, 12.31], [-9.53, -4.45, 12.31], [-8.46, -6.02, 14.04], [-8.45, -1.55, 14.1], [-12.75, -4.47, 14.1], [-10.6, -3.01, 14.15], [-9.47, -4.54, 15.88], [-7.45, -7.5, 15.88], [-7.42, -3.01, 15.94], [-8.46, -6.02, 17.76], [-12.78, -4.49, 17.82], [-8.42, -1.53, 17.82], [-11.65, -6.02, 19.56], [-7.42, -7.48, 19.61], [-9.5, -4.56, 19.61], [-9.51, -9.03, 19.66], [-8.49, -1.44, 21.4], [-12.72, -4.58, 21.4], [-8.46, -6.02, 21.45], [-11.65, -6.02, 23.18], [-9.6, -4.47, 23.31], [-7.43, -7.36, 23.36], [-10.72, -2.9, 25.06], [-12.77, -4.54, 24.99], [-8.67, -1.35, 25.29], [-8.5, -5.83, 25.11], [-7.65, -7.43, 26.91], [-9.78, -4.3, 26.92], [-5.54, -5.82, 27.01], [-7.21, -4.92, 39.31], [-7.9, -2.73, 38.05], [-7.21, -4.92, 36.8], [-7.9, -2.73, 35.5], [-7.22, -4.92, 34.22], [-7.89, -2.74, 32.93], [-7.19, -4.95, 31.62], [-7.87, -2.76, 30.37], [-7.2, -4.88, 29.05], [-8.74, -7.65, 39.31], [-9.43, -5.46, 38.05], [-8.74, -7.65, 36.8], [-9.43, -5.47, 35.5], [-8.74, -7.65, 34.22], [-9.42, -5.47, 32.94], [-8.71, -7.68, 31.63], [-9.38, -5.51, 30.42], [-8.62, -7.63, 29.07], [-10.27, -10.39, 39.31], [-10.96, -8.2, 38.05], [-10.27, -10.39, 36.8], [-10.96, -8.2, 35.5], [-10.27, -10.39, 34.22], [-10.96, -8.2, 32.92], [-10.3, -10.37, 31.63], [-10.95, -8.21, 30.34], [-10.39, -10.42, 29.07], [-1.25, -1.09, 39.31], [-1.94, 1.1, 38.05], [-1.25, -1.09, 36.8], [-1.94, 1.1, 35.5], [-1.25, -1.09, 34.22], [-1.95, 1.1, 32.93], [-1.28, -1.07, 31.62], [-1.99, 1.13, 30.39], [-1.26, -1.12, 29.05], [-7.06, 2.2, 39.31], [-3.47, -1.64, 38.05], [-7.06, 2.19, 36.8], [-3.47, -1.64, 35.5], [-7.06, 2.19, 34.22], [-3.47, -1.63, 32.93], [-7.08, 2.21, 31.64], [-3.47, -1.63, 30.37], [-7.09, 2.14, 29.11], [-8.59, -0.54, 39.31], [-5.0, -4.37, 38.05], [-8.59, -0.54, 36.8], [-5.0, -4.37, 35.5], [-8.59, -0.54, 34.22], [-5.0, -4.38, 32.93], [-8.58, -0.55, 31.64], [-5.0, -4.38, 30.38], [-8.46, -0.61, 29.11], [-10.12, -3.27, 39.31], [-6.53, -7.11, 38.05], [-10.12, -3.28, 36.8], [-6.53, -7.11, 35.5], [-10.12, -3.28, 34.22], [-6.51, -7.12, 32.93], [-10.11, -3.29, 31.63], [-6.47, -7.14, 30.39], [-10.06, -3.42, 29.1], [-11.64, -6.01, 39.31], [-12.34, -3.82, 38.05], [-11.65, -6.01, 36.8], [-12.34, -3.83, 35.5], [-11.65, -6.01, 34.22], [-12.34, -3.83, 32.92], [-11.65, -6.02, 31.64], [-12.35, -3.83, 30.34], [-11.65, -6.02, 29.17], [-2.62, 3.29, 39.31], [-13.86, -6.56, 38.05], [-2.63, 3.29, 36.8], [-13.87, -6.56, 35.5], [-2.63, 3.29, 34.22], [-13.88, -6.56, 32.94], [-2.64, 3.3, 31.63], [-13.92, -6.52, 30.42], [-2.69, 3.43, 29.1], [-4.15, 0.55, 39.31], [-4.84, 2.74, 38.05], [-4.15, 0.55, 36.8], [-4.84, 2.74, 35.5], [-4.16, 0.55, 34.22], [-4.85, 2.75, 32.93], [-4.16, 0.56, 31.64], [-4.87, 2.77, 30.37], [-4.28, 0.62, 29.11], [-5.68, -2.18, 39.31], [-6.37, 0.01, 38.05], [-5.68, -2.18, 36.8], [-6.37, 0.0, 35.5], [-5.69, -2.18, 34.22], [-6.37, 0.0, 32.95], [-5.67, -2.2, 31.64], [-6.37, 0.0, 30.44], [-5.66, -2.13, 29.11]], "relaxed_positions_A": [[-4.23, -3.0, 7.03], [-2.26, -1.59, 6.77], [-6.2, -4.43, 6.77], [-5.33, 3.01, 8.51], [-7.46, 1.5, 8.64], [-5.29, -1.5, 8.64], [-3.19, 0.0, 8.55], [-6.33, -4.45, 10.37], [-2.13, -1.57, 10.37], [-4.23, -3.01, 10.49], [-5.33, 3.01, 12.25], [-5.3, -1.57, 12.31], [-7.44, 1.57, 12.31], [-6.37, 0.0, 14.04], [-2.08, -1.55, 14.1], [-6.38, -4.47, 14.1], [-4.23, -3.01, 14.15], [-7.38, 1.48, 15.88], [-5.36, -1.48, 15.88], [-5.33, 3.01, 15.94], [-6.37, 0.0, 17.76], [-6.41, -4.49, 17.82], [-2.05, -1.53, 17.82], [-5.27, -6.02, 19.56], [-5.33, -1.46, 19.61], [-7.41, 1.46, 19.61], [-7.42, -3.01, 19.66], [-2.12, -1.44, 21.4], [-6.34, -4.58, 21.4], [-6.37, 0.0, 21.45], [-5.27, -6.0, 23.3], [-7.42, 1.41, 23.38], [-5.32, -1.41, 23.38], [-4.23, -3.01, 25.05], [-6.36, -4.43, 25.05], [-2.1, -1.59, 25.05], [-6.37, 0.0, 25.25], [-5.26, -1.62, 26.92], [-7.48, 1.62, 26.92], [-2.91, -0.21, 27.04], [-12.69, -9.02, 7.03], [-10.72, -7.61, 6.77], [-4.11, 1.59, 6.77], [-9.51, -9.03, 8.51], [-1.09, 1.5, 8.64], [-13.75, -7.52, 8.64], [-11.65, -6.02, 8.55], [-4.24, 1.57, 10.37], [-10.59, -7.59, 10.37], [-2.14, 3.01, 10.49], [-9.51, -9.03, 12.25], [-3.21, 4.45, 12.31], [-11.62, -10.47, 12.31], [0.0, 0.0, 14.04], [-10.54, -7.57, 14.1], [-4.29, 1.55, 14.1], [-2.14, 3.01, 14.15], [-11.56, -10.55, 15.88], [-3.27, 4.54, 15.88], [-9.51, -9.03, 15.94], [0.0, 0.0, 17.76], [-4.32, 1.53, 17.82], [-10.51, -7.54, 17.82], [-3.19, 0.0, 19.56], [-3.24, 4.56, 19.61], [-1.04, 1.46, 19.61], [-5.33, 3.01, 19.66], [-10.58, -7.46, 21.4], [-4.26, 1.44, 21.4], [0.0, 0.0, 21.45], [-3.19, -0.02, 23.3], [-1.03, 1.35, 23.35], [-13.7, -7.55, 23.3], [-12.58, -9.13, 25.05], [-4.08, 1.36, 25.28], [-10.53, -7.49, 24.99], [-4.26, 5.84, 25.13], [-13.53, -7.7, 26.89], [-11.4, -10.59, 26.91], [-11.65, -6.02, 26.56], [-10.6, -3.0, 7.03], [-8.63, -1.59, 6.77], [-12.57, -4.43, 6.77], [-7.42, -3.01, 8.51], [-9.55, -4.51, 8.64], [-7.38, -7.52, 8.64], [-5.28, -6.02, 8.55], [-12.7, -4.45, 10.37], [-8.5, -1.57, 10.37], [-10.6, -3.01, 10.49], [-7.42, -3.01, 12.25], [-7.39, -7.59, 12.31], [-9.53, -4.45, 12.31], [-8.46, -6.02, 14.04], [-8.45, -1.55, 14.1], [-12.75, -4.47, 14.1], [-10.6, -3.01, 14.15], [-9.47, -4.54, 15.88], [-7.45, -7.5, 15.88], [-7.42, -3.01, 15.94], [-8.46, -6.02, 17.76], [-12.78, -4.49, 17.82], [-8.42, -1.53, 17.82], [-11.65, -6.02, 19.56], [-7.42, -7.48, 19.61], [-9.5, -4.56, 19.61], [-9.51, -9.03, 19.66], [-8.49, -1.44, 21.4], [-12.72, -4.58, 21.4], [-8.46, -6.02, 21.45], [-11.65, -6.02, 23.19], [-9.6, -4.48, 23.3], [-7.43, -7.37, 23.35], [-10.71, -2.9, 25.05], [-12.76, -4.54, 24.99], [-8.66, -1.36, 25.28], [-8.48, -5.84, 25.13], [-7.62, -7.46, 26.91], [-9.77, -4.33, 26.89], [-5.55, -5.81, 27.04], [-7.21, -4.92, 39.33], [-7.9, -2.73, 38.07], [-7.21, -4.92, 36.82], [-7.9, -2.74, 35.52], [-7.21, -4.92, 34.24], [-7.9, -2.75, 32.94], [-7.19, -4.95, 31.61], [-7.89, -2.76, 30.37], [-7.19, -4.85, 29.04], [-8.74, -7.66, 39.33], [-9.43, -5.47, 38.07], [-8.74, -7.66, 36.82], [-9.43, -5.47, 35.52], [-8.74, -7.66, 34.24], [-9.41, -5.47, 32.95], [-8.71, -7.71, 31.63], [-9.4, -5.56, 30.43], [-8.65, -7.64, 29.05], [-10.27, -10.39, 39.33], [-10.96, -8.2, 38.07], [-10.27, -10.39, 36.82], [-10.96, -8.21, 35.52], [-10.27, -10.39, 34.24], [-10.96, -8.2, 32.94], [-10.31, -10.34, 31.63], [-10.97, -8.21, 30.3], [-10.37, -10.41, 29.05], [-1.25, -1.09, 39.33], [-1.94, 1.1, 38.07], [-1.25, -1.09, 36.82], [-1.94, 1.09, 35.52], [-1.25, -1.09, 34.24], [-1.95, 1.1, 32.94], [-1.28, -1.06, 31.61], [-1.98, 1.12, 30.4], [-1.28, -1.17, 29.04], [-7.06, 2.19, 39.33], [-3.47, -1.64, 38.07], [-7.06, 2.19, 36.82], [-3.47, -1.64, 35.52], [-7.06, 2.19, 34.24], [-3.47, -1.64, 32.94], [-7.06, 2.2, 31.66], [-3.49, -1.67, 30.37], [-7.03, 2.11, 29.08], [-8.58, -0.54, 39.33], [-4.99, -4.37, 38.07], [-8.59, -0.55, 36.82], [-5.0, -4.38, 35.52], [-8.59, -0.55, 34.24], [-5.0, -4.38, 32.94], [-8.59, -0.54, 31.63], [-4.97, -4.35, 30.37], [-8.48, -0.6, 29.11], [-10.11, -3.28, 39.33], [-6.52, -7.11, 38.07], [-10.12, -3.28, 36.82], [-6.52, -7.11, 35.52], [-10.12, -3.28, 34.24], [-6.52, -7.12, 32.94], [-10.11, -3.3, 31.64], [-6.49, -7.14, 30.4], [-10.03, -3.51, 29.09], [-11.64, -6.01, 39.33], [-12.33, -3.83, 38.07], [-11.64, -6.02, 36.82], [-12.33, -3.83, 35.52], [-11.65, -6.02, 34.24], [-12.33, -3.84, 32.94], [-11.65, -6.02, 31.64], [-12.33, -3.83, 30.3], [-11.65, -6.02, 29.15], [-2.62, 3.29, 39.33], [-13.86, -6.56, 38.07], [-2.62, 3.28, 36.82], [-13.86, -6.57, 35.52], [-2.63, 3.28, 34.24], [-13.88, -6.56, 32.95], [-2.64, 3.3, 31.64], [-13.9, -6.48, 30.44], [-2.72, 3.51, 29.09], [-4.15, 0.55, 39.33], [-4.84, 2.74, 38.07], [-4.15, 0.55, 36.82], [-4.84, 2.74, 35.52], [-4.16, 0.55, 34.24], [-4.85, 2.75, 32.94], [-4.16, 0.55, 31.63], [-4.86, 2.76, 30.37], [-4.27, 0.6, 29.11], [-5.68, -2.18, 39.33], [-6.37, 0.0, 38.07], [-5.68, -2.19, 36.82], [-6.37, -0.0, 35.52], [-5.68, -2.19, 34.24], [-6.37, 0.0, 32.96], [-5.69, -2.2, 31.66], [-6.37, 0.0, 30.43], [-5.72, -2.1, 29.08]], "largest_force_eV_per_A": 0.058}, "notes_on_the_results": {"warnings": ["The Fermi level has reached r²SCAN's own conduction band, whose carriers hold it back, so the barriers are less sure. The edges are read just behind the relaxed atoms."]}, "run_times": ["structure search with the learned potential PET-MAD and D3 (219 atoms): 336 s on 16 vCPUs (AMD EPYC).", "r²SCAN+rVV10 potentials and edges of a bulk crystal in our DFT code (20 atoms): 6 s on 16 vCPUs (AMD EPYC).", "HSE06 band edges of a bulk crystal in our DFT code (20 atoms): 10 s on 60 vCPUs (AMD EPYC).", "r²SCAN+rVV10 relaxation of a slab in our DFT code, 3 runs (99 to 219 atoms): 55 to 437 s each on 16 vCPUs (AMD EPYC).", "r²SCAN+rVV10 single point of a slab in our DFT code (219 atoms): 320 s on 60 vCPUs (Intel Xeon).", "r²SCAN+rVV10 single point of a slab in our DFT code, 2 runs (99 to 120 atoms): 76 to 119 s each on 16 vCPUs (AMD EPYC)."]}